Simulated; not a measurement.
{"reaction": "MoF6 + Zn(C2H5)2 → Mo(C2H5)F5 + Zn(C2H5)F", "what": "Exchange of ligands in the gas: F on Mo changes places with C2H5 on the Zn of Zn(C2H5)2.", "about": "One reaction of two uncharged molecules in the gas. The first is a precursor for atomic layer or chemical vapour deposition, a fragment of one or the product of its earlier exchanges, and the other a co-reactant, etchant, by-product or radical that it may meet. Such reactions run where doses overlap, and are only analogues of those on a surface. The reaction was listed by rule, so the same pair may react faster in another way, and its molecules may never have been made. Each is taken as a monomer, though some, such as BH3 and many of Al's, dimerise. Formulas show which atoms are joined, and no multiple bonds.", "method": {"program": "PySCF 2.15.1, in Gaussian basis sets with density fitting. Elements beyond Kr have scalar-relativistic core potentials, and lighter ones no relativity.", "search": "The learned potential OrbMol-v2 searched each molecule's shapes, conformers and spins. It sought the path from random guesses with the bonds half made, and by drawing the free molecules together, and followed each saddle down on both sides. Isomers of one complex are taken to interconvert freely.", "structures": "The lowest few forms of each molecule and the lowest path's saddles were relaxed in ωB97X-D3(BJ), in def2-TZVP with def2-SVP on C and H. So were that path's intermediates, and the reactants' complex and the deepest one where the potential binds them by over 34 kJ/mol, in one whole spin. That functional also gave the harmonic vibrations (by finite differences), the dipoles, the Mayer bond orders and the Hirshfeld charges, whose free atoms are spherical, spin-restricted Hartree–Fock ones.", "energies": "Single points on those structures in def2-TZVPD, with no counterpoise correction. ωB97M-V is the main method, and each molecule has the spin that is lowest in it. Open shells are unrestricted, and so is a singlet saddle, pair's complex or molecule with a partly filled d shell, where ωB97X-D3(BJ) finds that lower. Those states were tested for stability only in that functional, from which the others start. The d⁰ molecules of Cr, Ru and Os were tested too, unless a doubt says otherwise, but are taken as open shells only where all four functionals prefer that by 8 kJ/mol or more, since exact exchange favours it. Other singlet molecules are restricted and untested. r²SCAN has no exact exchange, and usually puts barriers too low. Spin–orbit coupling is left out, but for the levels of free O, OH and halogen atoms, which are from separate first-order PBE0 runs in our DFT code.", "CCSD(T)": "On restricted Hartree–Fock orbitals with a frozen core, in def2-TZVPP, plus MP2's change on going to def2-QZVPP. It isn't extrapolated to a complete basis. Transition metals' outer s and p shells, and the d shells of Ga to Br and In to I, are correlated in these valence bases with no counterpoise correction, which overbinds their saddles and complexes (by up to 26 kJ/mol, or 39%, in a few tests in MP2).", "thermal_terms": "Ideal gases at 1 bar, of rigid rotors with unscaled harmonic vibrations, each in one conformer. The entropy of modes under about 100 cm⁻¹ is damped by Grimme's formula. All the methods share these terms.", "rates": "Transition-state theory from the free reactants over each saddle, with Eckart's tunnelling. That is in series with their meeting, as hard spheres 5 Å across, and with the products' parting, by detailed balance with such a meeting (or for a single product, with its falling apart at kT/h). They're forward rates, in the limit of high pressure, with any complex in a steady state. An error of 10 kJ/mol changes one eightfold at 300 °C. The shared entropies' error can be tenfold too, and isn't in the spread."}, "known_errors": ["Against measurements on small molecules, ωB97M-V missed three of our five marks. Its reaction enthalpies are off by 7 kJ/mol on average (8%) in 27 cases with no transition metal, which passed, and by 20 (24%) in 14 with one, which missed. Its 16 rates of abstraction are off threefold on average, which passed. Its 12 other rates are off twentyfold, and their changes between like cases by 106%, which missed. The worst are its only two of transition metals: Ti(NMe2)4 with NH3 is ten million times too slow, for no known reason, and Fe(CO)4 with H2, which changes spin, 20,000 times too fast. Its 20 activation energies are off by 7 kJ/mol (42%), which missed. In that order CCSD(T), which lacks that Ti case, is off by 6%, 16%, elevenfold, eightfold and 21%. Four more cases have no calculated rate. Nearly all the rates are of silanes and germanes, and none is of Mo, W, Ru, Rh or Ir, nor of an exchange between centres, a silylation, an addition to an oxo or a transfer of O.", "In 47 random cases with a rate, most of them small, a separate search from other random starts gave one over ten times higher in 1 (2%), by 300,000 times, and over ten times lower in 2.", "DFT refines only the potential's lowest saddle for a stage, unless that fails. "], "molecules": {"MoF6": {"spin": "singlet", "reacting_bonds": ["Mo–F 1.82 Å, order 0.97"], "charges_e": ["Mo +1.15"], "dipole_D": 0.0, "symmetry_number": 24}, "Zn(C2H5)2": {"spin": "singlet", "reacting_bonds": ["Zn–C 1.96 Å, order 0.97"], "charges_e": ["Zn +0.48"], "dipole_D": 0.13, "symmetry_number": 2}, "Mo(C2H5)F5": {"spin": "singlet", "reacting_bonds": ["Mo–C 2.13 Å, order 1.06"], "charges_e": ["Mo +1.05"], "dipole_D": 3.16, "symmetry_number": 1}, "Zn(C2H5)F": {"spin": "singlet", "reacting_bonds": ["Zn–F 1.76 Å, order 0.79"], "charges_e": ["Zn +0.56"], "dipole_D": 2.9, "symmetry_number": 1}}, "reaction_enthalpy_at_298_K_kJ_mol": {"ωB97M-V": -17.0, "PW6B95-D3(BJ)": -21.5, "PBE0-D3(BJ)": -12.3, "r²SCAN-D4": 2.9, "CCSD(T)": -20.3, "range": "24.4 kJ/mol, 165% of their mean size", "signs": "differ"}, "of_which_zero_point_kJ_mol": 4.2, "reaction_entropy_at_298_K_J_mol_K": 12.5, "ωB97M-V_reaction_free_energy_at_1_bar_kJ_mol": {"100 °C": -21.9, "200 °C": -23.6, "300 °C": -25.3, "400 °C": -27.1}, "paths": [{"whole_spin": "singlet", "tries": 176, "path": "The lowest found. A lower one may exist.", "stages": [{"enthalpy_over_the_free_reactants_at_298_K_kJ_mol": {"ωB97M-V": 35.8, "PW6B95-D3(BJ)": 20.4, "PBE0-D3(BJ)": 32.8, "r²SCAN-D4": 18.5, "range": "17.3 kJ/mol, 64% of their mean size", "signs": "agree"}, "of_which_zero_point_kJ_mol": 5.4, "entropy_at_298_K_J_mol_K": -180.1, "parting": ["Mo–F 1.87 Å, order 0.83", "Zn–C 2.00 Å, order 0.77"], "forming": ["Mo–C 3.05 Å, order 0.30", "Zn–F 2.41 Å, order 0.05"], "charge_on_the_first_reactants_atoms_e": -0.05, "structure_Å": "Mo 0.00 0.00 0.00; F -1.47 -0.73 -0.79; F -0.96 -0.60 1.43; F 0.83 -0.91 -1.34; F -0.41 1.38 -1.11; F 0.21 1.45 1.16; F 1.38 -0.80 0.96; Zn 2.62 1.41 1.03; C 2.59 1.28 -0.97; H 1.75 1.27 -1.67; H 2.99 2.31 -1.08; C 3.65 0.24 -1.36; H 4.58 0.36 -0.79; H 3.28 -0.78 -1.19; H 3.91 0.31 -2.43; C 3.16 1.67 2.89; H 3.07 2.75 3.13; H 4.23 1.44 2.99; C 2.33 0.84 3.87; H 2.64 1.02 4.92; H 1.26 1.07 3.81; H 2.44 -0.24 3.68"}], "lowest_complexes_found": [{"what": "the products' complex", "enthalpy_over_the_free_reactants_at_298_K_kJ_mol": {"ωB97M-V": -122.6, "PW6B95-D3(BJ)": -126.3, "PBE0-D3(BJ)": -100.9, "r²SCAN-D4": -100.1, "range": "26.2 kJ/mol, 23% of their mean size", "signs": "agree"}, "entropy_at_298_K_J_mol_K": -175.8, "parting": ["Mo–F 2.05 Å, order 0.50", "Zn–C 4.40 Å, order 0.00"], "forming": ["Mo–C 2.15 Å, order 1.05", "Zn–F 1.98 Å, order 0.32"], "other_bonds_between_the_two": ["F–Zn 2.06 Å, order 0.23"], "charge_on_the_first_reactants_atoms_e": -0.36}]}], "rates": {"°C": [100, 200, 300, 400], "log10_rate_constant_cm3_per_molecule_and_s": {"ωB97M-V": [-20.9, -19.7, -18.9, -18.4], "PW6B95-D3(BJ)": [-18.7, -18.0, -17.5, -17.2], "PBE0-D3(BJ)": [-20.5, -19.4, -18.7, -18.1], "r²SCAN-D4": [-18.5, -17.8, -17.4, -17.0], "range": [2.4, 1.9, 1.5, 1.4]}, "ωB97M-V_log10_chance_per_collision": [-11.3, -10.2, -9.4, -8.9], "ωB97M-V_limited_at_300_°C_by": "a saddle", "ωB97M-V_tunnelling_factor_at_the_highest_saddle": [1.0, 1.0, 1.0, 1.0]}, "run_times": ["search over shapes, conformers and spins, with the learned potential OrbMol-v2, 4 runs (7 to 15 atoms): 17 to 42 s each on 4 vCPUs (AMD EPYC).", "ωB97X-D3(BJ) relaxations and vibrations, and single points in four functionals, in PySCF, 3 runs (7 to 15 atoms): 222 to 1,177 s each on 8 vCPUs (AMD EPYC, Intel Xeon).", "ωB97X-D3(BJ) relaxations and vibrations, and single points in four functionals, in PySCF (9 atoms): 162 s on 4 vCPUs (AMD EPYC).", "search for a reaction's path, with the learned potential OrbMol-v2, 2 runs (22 atoms): 467 to 712 s each on 16 vCPUs (AMD EPYC, Intel Xeon).", "ωB97X-D3(BJ) saddle search and vibrations, and single points in four functionals, in PySCF (22 atoms): 2,886 s on 16 vCPUs (AMD EPYC).", "ωB97X-D3(BJ) relaxation of a complex, its vibrations, and single points in four functionals, in PySCF (22 atoms): 3,784 s on 16 vCPUs (AMD EPYC).", "CCSD(T) in a triple-zeta basis, and MP2 in that and a quadruple-zeta one, in PySCF, 2 runs (7 to 15 atoms): 585 to 1,568 s each on 16 vCPUs (AMD EPYC).", "CCSD(T) in a triple-zeta basis, and MP2 in that and a quadruple-zeta one, in PySCF (13 atoms): 2,145 s on 32 vCPUs (Intel Xeon).", "CCSD(T) in a triple-zeta basis, and MP2 in that and a quadruple-zeta one, in PySCF (9 atoms): 430 s on 8 vCPUs (AMD EPYC)."]}